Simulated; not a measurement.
{"series": "The 180° wall on (010), with the tetragonal pattern kept and the polar layers in register, moving so that each oxygen stays within its own tetrahedron of cations, in crystals of the fluorite family on their own lattices", "what_changes": "the crystal", "about": "These values are gathered from the members' own records, and the series may have further members that aren't given here. A pair of members is compared in the methods that have both. The methods disagree on it if two put it in opposite orders, each by more than any stated margin, and it's otherwise too close to tell if one is within that margin. Signs are counted likewise. A percentage is null where the mean size is within the margin. Agreement between methods doesn't show that they're right.", "quantities": [{"quantity": "the wall's energy, in mJ/m²", "methods_and_checks": ["Plane-wave PAW DFT at 0 K in the DFT code. r²SCAN+rVV10, r²SCAN and PBEsol each have their own structures, and the LDA and HSE06 are single points on the first's, scaled to their own lattices. No directly measured wall energy was found to check these against."], "members": [{"member": "HfO₂", "r²SCAN+rVV10": 420.1, "r²SCAN": 387.0, "PBEsol": 394.3, "LDA": 440.4, "HSE06": 372.8}, {"member": "Hf₀.₅Zr₀.₅O₂ (ordered, in planes that alternate along b)", "r²SCAN+rVV10": 368.5, "r²SCAN": 337.9, "PBEsol": 351.6, "LDA": 392.1, "HSE06": 331.4}, {"member": "Hf₀.₅Zr₀.₅O₂ (ordered, in planes that alternate along c)", "r²SCAN+rVV10": 368.6, "r²SCAN": 337.5, "PBEsol": 351.4, "LDA": 394.6, "HSE06": 329.4}, {"member": "Hf₀.₇₅Zr₀.₂₅O₂ (ordered, with one Zr in each 12-atom cell)", "r²SCAN+rVV10": 394.9, "r²SCAN": 362.8, "PBEsol": 373.3, "LDA": 417.6, "HSE06": 351.6}, {"member": "ZrO₂", "note": "In r²SCAN: The cell's two walls aren't alike, so the energy rests on their mean, while the step is one's.", "r²SCAN+rVV10": 309.4, "r²SCAN": 296.0, "PBEsol": 297.8, "LDA": 308.1, "HSE06": 289.5}, {"member": "Zr₀.₇₅Hf₀.₂₅O₂ (ordered, with one Hf in each 12-atom cell)", "r²SCAN+rVV10": 349.6, "r²SCAN": 319.2, "PBEsol": 335.5, "LDA": 376.8, "HSE06": 311.5}], "agreement": {"margin": 2.0, "all methods": {"on_each_member's_sign": {"agree": 6, "disagree": 0}, "on_each_pair's_order": {"agree": 14, "disagree": 0, "too_close_to_tell": 1}}, "r²SCAN against r²SCAN+rVV10": {"on_each_member's_sign": {"agree": 6, "disagree": 0}, "on_each_pair's_order": {"agree": 14, "disagree": 0, "too_close_to_tell": 1}, "mean_difference": -28.5, "mean_absolute_difference_as_percent_of_the_mean_size": 7.7, "mean_absolute_difference_in_changes_between_members_as_percent_of_their_mean_size": 15.1}, "PBEsol against r²SCAN+rVV10": {"on_each_member's_sign": {"agree": 6, "disagree": 0}, "on_each_pair's_order": {"agree": 14, "disagree": 0, "too_close_to_tell": 1}, "mean_difference": -17.9, "mean_absolute_difference_as_percent_of_the_mean_size": 4.8, "mean_absolute_difference_in_changes_between_members_as_percent_of_their_mean_size": 13.6}, "LDA against r²SCAN+rVV10": {"on_each_member's_sign": {"agree": 6, "disagree": 0}, "on_each_pair's_order": {"agree": 14, "disagree": 0, "too_close_to_tell": 1}, "mean_difference": 19.8, "mean_absolute_difference_as_percent_of_the_mean_size": 5.5, "mean_absolute_difference_in_changes_between_members_as_percent_of_their_mean_size": 23.3}, "HSE06 against r²SCAN+rVV10": {"on_each_member's_sign": {"agree": 6, "disagree": 0}, "on_each_pair's_order": {"agree": 14, "disagree": 0, "too_close_to_tell": 1}, "mean_difference": -37.5, "mean_absolute_difference_as_percent_of_the_mean_size": 10.2, "mean_absolute_difference_in_changes_between_members_as_percent_of_their_mean_size": 22.7}}}, {"quantity": "the barrier to one step of the whole wall, in mJ/m²", "methods_and_checks": ["Plane-wave PAW DFT at 0 K in the DFT code. r²SCAN+rVV10, r²SCAN and PBEsol each have their own structures, and the LDA and HSE06 are single points on the first's, scaled to their own lattices. These barriers are for a periodic cell, and none has been checked against a measurement. In AlN eight defects' effects on one changed by 100% of their mean size, on average, in a cell of twice the area."], "members": [{"member": "HfO₂", "note": "The LDA's value may leave out a well halfway through the step.", "r²SCAN+rVV10": 80.1, "r²SCAN": 85.9, "PBEsol": 71.2, "LDA": 60.1, "HSE06": 73.2}, {"member": "Hf₀.₅Zr₀.₅O₂ (ordered, in planes that alternate along b)", "note": "The LDA's value may leave out a well halfway through the step.", "r²SCAN+rVV10": 49.9, "r²SCAN": 51.7, "PBEsol": 46.9, "LDA": 39.5, "HSE06": 46.3}, {"member": "Hf₀.₅Zr₀.₅O₂ (ordered, in planes that alternate along c)", "note": "The LDA's value may leave out a well halfway through the step.", "r²SCAN+rVV10": 42.5, "r²SCAN": 47.7, "PBEsol": 38.2, "LDA": 23.6, "HSE06": 43.3}, {"member": "Hf₀.₇₅Zr₀.₂₅O₂ (ordered, with one Zr in each 12-atom cell)", "note": "The LDA's value may leave out a well halfway through the step.", "r²SCAN+rVV10": 63.8, "r²SCAN": 68.3, "PBEsol": 58.0, "LDA": 46.1, "HSE06": 60.2}, {"member": "ZrO₂", "note": "In r²SCAN: The cell's two walls aren't alike, so the energy rests on their mean, while the step is one's. The LDA's value may leave out a well halfway through the step.", "r²SCAN+rVV10": 28.8, "r²SCAN": 18.9, "PBEsol": 30.1, "LDA": 53.9, "HSE06": 12.1}, {"member": "Zr₀.₇₅Hf₀.₂₅O₂ (ordered, with one Hf in each 12-atom cell)", "note": "The LDA's value may leave out a well halfway through the step.", "r²SCAN+rVV10": 28.5, "r²SCAN": 30.8, "PBEsol": 27.2, "LDA": 19.1, "HSE06": 26.7}], "agreement": {"margin": 2.0, "all methods": {"on_each_member's_sign": {"agree": 6, "disagree": 0}, "on_each_pair's_order": {"agree": 11, "disagree": 4}}, "r²SCAN against r²SCAN+rVV10": {"on_each_member's_sign": {"agree": 6, "disagree": 0}, "on_each_pair's_order": {"agree": 14, "disagree": 0, "too_close_to_tell": 1}, "mean_difference": 1.62, "mean_absolute_difference_as_percent_of_the_mean_size": 10.0, "mean_absolute_difference_in_changes_between_members_as_percent_of_their_mean_size": 24.5}, "PBEsol against r²SCAN+rVV10": {"on_each_member's_sign": {"agree": 6, "disagree": 0}, "on_each_pair's_order": {"agree": 14, "disagree": 0, "too_close_to_tell": 1}, "mean_difference": -3.67, "mean_absolute_difference_as_percent_of_the_mean_size": 8.4, "mean_absolute_difference_in_changes_between_members_as_percent_of_their_mean_size": 17.8}, "LDA against r²SCAN+rVV10": {"on_each_member's_sign": {"agree": 6, "disagree": 0}, "on_each_pair's_order": {"agree": 11, "disagree": 3, "too_close_to_tell": 1}, "mean_difference": -8.55, "mean_absolute_difference_as_percent_of_the_mean_size": 34.6, "mean_absolute_difference_in_changes_between_members_as_percent_of_their_mean_size": 70.5}, "HSE06 against r²SCAN+rVV10": {"on_each_member's_sign": {"agree": 6, "disagree": 0}, "on_each_pair's_order": {"agree": 14, "disagree": 0, "too_close_to_tell": 1}, "mean_difference": -5.3, "mean_absolute_difference_as_percent_of_the_mean_size": 11.4, "mean_absolute_difference_in_changes_between_members_as_percent_of_their_mean_size": 27.8}}}]}